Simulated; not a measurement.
{"series": "Defects on a site of P in zinc-blende GaP, at the charge +1", "what_changes": "the guest", "about": "These values are gathered from the members' own records, and the series may have further members that aren't given here. A pair of members is compared in the methods that have both. The methods disagree on it if two put it in opposite orders, each by more than any stated margin, and it's otherwise too close to tell if one is within that margin. Signs are counted likewise. A percentage is null where the mean size is within the margin. Agreement between methods doesn't show that they're right.", "quantities": [{"quantity": "the relaxation volume with the Fermi level tied to the conduction band's edge, in Å³", "methods_and_checks": ["Plane-wave PAW DFT, from supercells' stresses, with each method on its own lattice. Against measurements, and as a share of their mean size, HSE06 missed the volumes of 12 dopants in Si, Ge, GaAs and diamond by 20% on average, the pressure shifts of 16 levels in Si, Ge, GaAs and InP by 19%, and the traceless dipoles of 6 defects in Si and diamond by 26%, with every clear sign right. Most of those levels' shifts are largely the band's own. No other host was checked, and so no oxide or nitride."], "members": [{"member": "O on a site of P", "HSE06": -13.1, "DD-r²SCAN": -13.1, "r²SCAN": -13.2}, {"member": "S on a site of P", "HSE06": -1.1, "DD-r²SCAN": -0.8, "r²SCAN": -0.7}, {"member": "Se on a site of P", "HSE06": 4.4, "DD-r²SCAN": 4.6, "r²SCAN": 4.7}, {"member": "Sn on a site of P", "HSE06": 13.7, "DD-r²SCAN": 13.5, "r²SCAN": 13.3}, {"member": "Te on a site of P", "HSE06": 13.0, "DD-r²SCAN": 13.3, "r²SCAN": 13.6}, {"member": "a vacancy of P", "HSE06": -9.2, "DD-r²SCAN": -9.1, "r²SCAN": -9.6}], "agreement": {"margin": 0.7, "all methods": {"on_each_member's_sign": {"agree": 5, "disagree": 0, "too_close_to_tell": 1}, "on_each_pair's_order": {"agree": 14, "disagree": 0, "too_close_to_tell": 1}}, "DD-r²SCAN against HSE06": {"on_each_member's_sign": {"agree": 6, "disagree": 0}, "on_each_pair's_order": {"agree": 14, "disagree": 0, "too_close_to_tell": 1}, "mean_difference": 0.117, "mean_absolute_difference_as_percent_of_the_mean_size": 2.0, "mean_absolute_difference_in_changes_between_members_as_percent_of_their_mean_size": 1.7}, "r²SCAN against HSE06": {"on_each_member's_sign": {"agree": 5, "disagree": 0, "too_close_to_tell": 1}, "on_each_pair's_order": {"agree": 14, "disagree": 0, "too_close_to_tell": 1}, "mean_difference": 0.0667, "mean_absolute_difference_as_percent_of_the_mean_size": 4.0, "mean_absolute_difference_in_changes_between_members_as_percent_of_their_mean_size": 3.8}}}]}